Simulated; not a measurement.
{"formula": "YScCmSbO7", "space_group": "Imma", "property": "magnetic ground state among collinear orders", "method": {"name": "r²SCAN", "program": "dft", "known_error": "On compounds of Ce, Yb and the actinides in our tests, it told rightly whether a magnet has a net moment or is an antiferromagnet in 29 of 41, and gave moments to 30 of 43 that have no magnetic order."}, "notes": ["The moments are spins alone, and a site's is that within a sphere whose radius is about 0.4 of its atom's shortest bond.", "The values with spin–orbit coupling rest on a further run, with no atom moved and the spins started along c. All the others leave it out.", "Nearly all the compounds of Cm from which the hull is built are copies of like elements' compounds, so a missing competing phase is likelier than usual.", "The gap in r²SCAN is typically 20 to 30% too narrow, by our tests.", "With spin–orbit coupling a gap in r²SCAN is usually too narrow, so it needn't be nearer the real one than the gap without."], "caution": "Some of these results are doubtful; see the notes after them.", "structure": {"cell": {"a": 7.355, "b": 7.441, "c": 10.399}, "sites": [["Y", "4c", 0.25, 0.25, 0.25], ["Sc", "4d", 0.25, 0.25, 0.75], ["Cm", "4a", 0, 0, 0], ["Sb", "4b", 0, 0, 0.5], ["O", "4e", 0, 0.25, 0.1359], ["O", "4e", 0, 0.25, 0.4305], ["O", "4e", 0, 0.25, 0.8453], ["O", "16j", 0.1974, 0.0293, 0.6263]], "relaxed_in": "r²SCAN", "starting_structure": "a guess, made by putting other elements into another crystal's structure, with its cell estimated from like compounds, by learned potentials and a fit to DFT's volumes"}, "values": {"magnetic_order": "antiferromagnetic", "kind_of_order_is_decided_in_this_method": true, "net_moment_μB_per_formula_unit": 0.0, "site_moments_μB": {"Cm": [6.4, -6.4]}, "with_spin_orbit": {"sizes_of_spin_moments_μB": {"Cm": 6.22}}, "without_it_on_the_same_k_points": {"sizes_of_spin_moments_μB": {"Cm": 6.4}}, "list_of_orders": [{"order": "spins opposed in all of the Cm–Cm pairs at 3.72 Å, half at 6.37 Å and all at 7.35 Å", "energy_meV_per_magnetic_atom": -9.3}, {"order": "spins opposed in all of the Cm–Cm pairs at 3.72 Å, none at 6.37 Å and none at 7.35 Å", "energy_meV_per_magnetic_atom": -9.3}, {"order": "the ground state's order (spins opposed in all of the Cm–Cm pairs at 3.72 Å, all at 6.37 Å and none at 7.35 Å)", "energy_meV_per_magnetic_atom": -9.2}, {"order": "spins opposed in half of the Cm–Cm pairs at 3.72 Å, half at 6.37 Å and none at 7.35 Å", "energy_meV_per_magnetic_atom": -4.8}, {"order": "parallel spins", "energy_meV_per_magnetic_atom": 0}]}, "ground_state": {"method": "r²SCAN", "program": "dft", "energy_above_hull_meV_per_atom": 0}, "notes_on_the_results": {"notes": ["By their coarse meshes of k-points, the list's energies can be several meV off.", "Spins are opposed in all of the Cm–Cm pairs at 3.72 Å. The spins form alternating (011) layers, 3.0 Å apart.", "This is the lowest state found from nine collinear starts. The list's distances and energies, per Cm, are from rougher runs with fewer k-points, on the structure relaxed from parallel spins. With the full k-points, and relaxed only where that promised a gain, this state lies 9.2 meV per Cm below parallel spins. Relaxing this order promised next to no gain, so its structure is the one to which the parallel start relaxed. The order that is lowest in the list has no final run to set against this one, so the pattern of the opposed spins is in doubt. The list leaves out further states, from −4.8 up."]}}